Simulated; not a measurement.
{"series": "A film of wurtzite Al₀.₆₇Sc₀.₃₃N (0001), 8 cation planes thick, at the polar bulk's lattice, between Al(111) electrodes, polarised upwards, with one N vacancy", "what_changes": "the defect's depth, from the bottom", "about": "These values are gathered from the members' own records, and the series may have further members that aren't given here. A pair of members is compared in the methods that have both. The methods disagree on it if two put it in opposite orders, each by more than any stated margin, and it's otherwise too close to tell if one is within that margin. Signs are counted likewise. A percentage is null where the mean size is within the margin. Agreement between methods doesn't show that they're right.", "quantities": [{"quantity": "the energy to make the defect, in eV, against half of N₂", "methods_and_checks": ["Each is a shorted, periodic stack at 0 K, relaxed in r²SCAN+rVV10 in VASP from one domain, with interfaces that the learned potential PET-MAD proposed. The other methods are single points on that structure. The electrodes are strained onto the film, by amounts and in cells that can differ between members. An alloy is one ordered arrangement. A stack with an electrode of pure Fe, Co or Ni has collinear spin, and any other has no spin, even if it's magnetic. A defect can trade electrons with the electrodes, and a charged one is then a sheet of charge, which can cost more than a dilute one would. These energies have no measured values to be checked against. Faces of nearly the same energy can have very different barriers, and the search can miss a lower one. Between HfO₂, Hf₀.₅Zr₀.₅O₂ and ZrO₂ on one electrode, beyond the usual shift between those films, 30% of the barriers differed by over 0.25 eV (14% of their mean), and the worst by 2.5 eV, which can reverse the change on switching. So such a difference may come from the face that was found, and not from the film or electrode."], "members": [{"member": "in the outermost layer at the bottom face", "note": "There is one in 55 Å², and the emptied site is -0.6 Å above the bottom cation plane. It has doubts on a distorted electrode.", "r²SCAN+rVV10": 3.59, "PBEsol": 3.18, "LDA": 3.65, "RPBE": 2.62}, {"member": "in the layer of cation plane 2", "note": "There is one in 55 Å², and the emptied site is 2.1 Å above the bottom cation plane. It has doubts on a distorted electrode.", "r²SCAN+rVV10": 4.53, "PBEsol": 3.97, "LDA": 4.49, "RPBE": 3.28}, {"member": "in the layer of cation plane 3", "note": "There is one in 55 Å², and the emptied site is 4.6 Å above the bottom cation plane. It has doubts on a distorted electrode.", "r²SCAN+rVV10": 4.86, "PBEsol": 4.31, "LDA": 4.79, "RPBE": 3.69}, {"member": "in the layer of cation plane 4", "note": "There is one in 55 Å², and the emptied site is 6.8 Å above the bottom cation plane. It has doubts on a distorted electrode.", "r²SCAN+rVV10": 4.96, "PBEsol": 4.41, "LDA": 4.84, "RPBE": 3.93}, {"member": "in the layer of cation plane 5", "note": "There is one in 55 Å², and the emptied site is 9.3 Å above the bottom cation plane. It has doubts on a distorted electrode.", "r²SCAN+rVV10": 4.98, "PBEsol": 4.43, "LDA": 4.86, "RPBE": 3.96}, {"member": "in the layer of cation plane 6", "note": "There is one in 55 Å², and the emptied site is 11.8 Å above the bottom cation plane. It has doubts on a distorted electrode.", "r²SCAN+rVV10": 4.9, "PBEsol": 4.36, "LDA": 4.79, "RPBE": 3.89}, {"member": "in the layer of cation plane 7", "note": "There is one in 55 Å², and the emptied site is 14.5 Å above the bottom cation plane. It has doubts on a distorted electrode.", "r²SCAN+rVV10": 4.71, "PBEsol": 4.2, "LDA": 4.66, "RPBE": 3.67}, {"member": "in the outermost layer at the top face", "note": "There is one in 55 Å², and the emptied site is 16.9 Å above the bottom cation plane. It has doubts on a distorted electrode.", "r²SCAN+rVV10": 4.0, "PBEsol": 3.55, "LDA": 3.99, "RPBE": 3.02}], "agreement": {"margin": 0.05, "all methods": {"on_each_member's_sign": {"agree": 8, "disagree": 0}, "on_each_pair's_order": {"agree": 23, "disagree": 0, "too_close_to_tell": 5}}, "PBEsol against r²SCAN+rVV10": {"on_each_member's_sign": {"agree": 8, "disagree": 0}, "on_each_pair's_order": {"agree": 25, "disagree": 0, "too_close_to_tell": 3}, "mean_difference": -0.515, "mean_absolute_difference_as_percent_of_the_mean_size": 11.3, "mean_absolute_difference_in_changes_between_members_as_percent_of_their_mean_size": 10.6}, "LDA against r²SCAN+rVV10": {"on_each_member's_sign": {"agree": 8, "disagree": 0}, "on_each_pair's_order": {"agree": 24, "disagree": 0, "too_close_to_tell": 4}, "mean_difference": -0.0575, "mean_absolute_difference_as_percent_of_the_mean_size": 1.6, "mean_absolute_difference_in_changes_between_members_as_percent_of_their_mean_size": 12.9}, "RPBE against r²SCAN+rVV10": {"on_each_member's_sign": {"agree": 8, "disagree": 0}, "on_each_pair's_order": {"agree": 24, "disagree": 0, "too_close_to_tell": 4}, "mean_difference": -1.06, "mean_absolute_difference_as_percent_of_the_mean_size": 23.2, "mean_absolute_difference_in_changes_between_members_as_percent_of_their_mean_size": 19.1}}}]}